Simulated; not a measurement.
{"property": "how strain changes a point defect's energies", "host": "wurtzite GaN", "formula": "GaN", "defect": "Be on a site of Ga paired with an interstitial Be", "symbol": "Be_Ga–Be_i", "method": "Plane-wave PAW DFT, in a supercell of 156 sites with one k-point away from Γ, Gaussian smearing of 0.01 eV and no symmetry, at 0 K and without vibrations, dispersion or spin–orbit coupling. Each charge starts from its own lowest site, structure and spin, which a search of many sites, rebonded shapes and random moves had found in r²SCAN and HSE06, without strain and with an older build. HSE06 relaxed the atoms to 0.005 eV/Å without strain, and to 0.01 at each strain of the series. DD-r²SCAN and r²SCAN each moved the atoms again, without strain. Each method has its own lattice and elastic constants, and its cutoff's middle is 510 eV in HSE06, 570 eV in DD-r²SCAN and 570 eV in r²SCAN. DD-r²SCAN is a dielectric-dependent global hybrid on r²SCAN, whose 18.4% of exact exchange is the inverse of r²SCAN's optical permittivity. G₀W₀ gives only the slope of the host's gap, on r²SCAN's orbitals and lattice and among 6×6×2 k-points, and warned that its gap or screening isn't converged. Each relaxed cell was searched for lower electronic states. A strained one starts from the unstrained structure and magnetic order, so another form may come lower under strain. Dipoles come from the stress less the perfect supercell's, averaged over the defect's own symmetry. Charged formation energies have Kumagai and Oba's correction, with r²SCAN's static permittivity and its slope in the strain. Their dipoles take the band edge's own slope, in place of the program's estimated offset.", "known_error": "Against measurements, and as a share of their mean size, HSE06 missed the volumes of 12 dopants in Si, Ge, GaAs and diamond by 20% on average, the pressure shifts of 16 levels in Si, Ge, GaAs and InP by 19%, and the traceless dipoles of 6 defects in Si and diamond by 26%, with every clear sign right. Most of those levels' shifts are largely the band's own. No other host was checked, and so no oxide or nitride.", "definitions": "Strain and stress are positive in tension. The conventional cell's a lies along x and its b in the plane of x and y, and tensors are listed as xx, yy, zz, yz, xz and xy. The elastic dipole is minus the formation energy's slope in the strain, with the atoms' chemical potentials fixed. The relaxation volume is that energy's slope in the pressure, where 1 Å³ is 6.24 meV/GPa. It's the crystal's change of volume at a fixed number of sites. An atom's listed neighbours are only its nearest, and may leave out bonds that are over about a tenth longer. A charged defect's values depend on where its electrons go, and have the Fermi level tied to the valence band's top unless they name the conduction band. Where a strain splits either edge, dipoles and slopes take its mean, while the series takes the highest valence state and the lowest conduction one. Under biaxial strain the crystal is a film on the named plane with a free face, and under uniaxial stress a bar along the named direction with free sides, both by linear elasticity. Slopes are for the printed orientation under each equivalent plane or direction. The series takes at each sign the one that lowers the energy most, as if the defect could turn. The values hold only for the printed form and its copies under the host's symmetry. Any form on an unlike site or along an unlike bond (basal instead of along c, or the reverse) wasn't strained, though it can lie close in energy and have slopes of the other sign.", "notes": [], "host_crystal": {"space_group": "P6_3mc", "a_b_c_Å": {"HSE06": [3.185, 3.185, 5.178], "DD-r²SCAN": [3.171, 3.171, 5.157], "r²SCAN": [3.184, 3.184, 5.184]}, "volume_per_atom_Å3": {"HSE06": 11.37, "DD-r²SCAN": 11.23, "r²SCAN": 11.38}, "bulk_modulus_GPa": {"HSE06": 199, "DD-r²SCAN": 209, "r²SCAN": 196}, "elastic_constants_in_HSE06_GPa": {"C11": 368, "C12": 134, "C13": 96, "C33": 402, "C44": 101, "C66": 117}, "band_gap_eV": {"HSE06": 3.22, "DD-r²SCAN": 3.81, "r²SCAN": 2.37}, "gap_under_pressure_meV_per_GPa": {"HSE06": 38.6, "DD-r²SCAN": 37.6, "r²SCAN": 35.7, "G₀W₀": 46.2}, "dipole_to_add_per_unit_charge_for_the_conduction_band_in_HSE06_eV": [5.9, 5.9, 11.2, 0.0, 0.0, 0.0]}, "states": [{"charge": 1, "net_spin_μB": 0, "structure_in_HSE06": {"point_group_within_0.1_Å": "m", "in_words": "One Be lies between the sites, with 4 N at 1.68 to 1.85 Å, 1 Be at 1.89 Å and 1 Ga at 2.31 Å. One Be has 1 N at 1.59 Å, 2 N at 1.76 Å and 1 Be at 1.89 Å, and lies 0.67 Å from a site of Ga, which in the perfect crystal has 4 neighbours at a mean 1.95 Å.", "nearest_atoms_Å": ["Be 0.00 0.34 -0.88", "Be 0.00 -0.34 0.88", "N 0.00 0.07 2.41", "N 0.00 1.93 -0.34", "N 1.38 -0.67 -0.17", "N -1.38 -0.67 -0.17", "N 0.00 0.18 -2.66", "Ga 0.00 2.18 -2.28"]}, "Bader_charges_and_volumes_in_HSE06": "Be +1.70 e and 1.5 Å³; Be +1.70 e and 1.7 Å³; the perfect host's Ga +1.69 e and 9.1 Å³; the perfect host's N -1.69 e and 13.7 Å³", "elastic_dipole_eV": {"HSE06": [-3.7, 0.2, -3.5, -4.2, 0.0, 0.0], "DD-r²SCAN": [-3.3, 0.5, -3.3, -4.2, 0.0, 0.0], "r²SCAN": [-2.8, 0.9, -3.0, -4.1, 0.0, 0.0]}, "relaxation_volume_Å3": {"HSE06": -1.9, "DD-r²SCAN": -1.5, "r²SCAN": -1.3}, "relaxation_volume_with_the_Fermi_level_at_the_conduction_band_Å3": {"HSE06": 4.3, "DD-r²SCAN": 4.5, "r²SCAN": 4.4}, "slopes_of_the_formation_energy": {"meV_per_%_of_biaxial_strain": {"(0 0 1)": {"HSE06": 18, "DD-r²SCAN": 12, "r²SCAN": 5}}, "meV_per_%_of_strain_under_uniaxial_stress": {"[1 0 0]": {"HSE06": 32, "DD-r²SCAN": 30, "r²SCAN": 27}, "[1 1 0], [0 1 0]": {"HSE06": -7, "DD-r²SCAN": -9, "r²SCAN": -11}}}}], "agreement_of_the_methods": "Each of the defect's volumes and slopes has 3 methods. Of the 5 that aren't close to zero, they agree on every sign, and their range is a median 30% of the largest size.", "series_in_HSE06": {"hydrostatic_pressure": {"volume_change_%": [-1.5, 0.0, 1.5], "pressure_GPa": [3.09, 0.0, -2.88], "band_gap_eV": [3.341, 3.225, 3.11], "charge_+1": {"change_in_formation_energy_meV": [-37, 0, 33], "the_same_at_the_conduction_band_meV": [79, 0, -82], "mean_distance_from_Be_to_its_4_nearest_N_Å": [1.781, 1.792, 1.803], "mean_distance_from_Be_to_its_3_nearest_N_Å": [1.698, 1.705, 1.713]}}, "biaxial_strain_on_(0 0 1)": {"strain_%": [-2.0, -1.0, 0.0, 1.0, 2.0], "stress_GPa": [-9.77, -4.71, 0.0, 4.37, 8.4], "volume_change_per_unit_strain": 1.52, "band_gap_eV": [3.321, 3.282, 3.225, 3.094, 2.944], "rise_of_the_valence_top_beyond_its_mean_slope_meV": [15, 4, 0, 62, 137], "charge_+1": {"change_in_formation_energy_meV": [-40, -19, 0, 75, 153], "the_same_at_the_conduction_band_meV": [57, 38, 0, -56, -128], "mean_distance_from_Be_to_its_4_nearest_N_Å": [1.765, 1.779, 1.792, 1.806, 1.82], "mean_distance_from_Be_to_its_3_nearest_N_Å": [1.705, 1.704, 1.705, 1.707, 1.71]}}, "uniaxial_stress_along_[1 0 0]_unless_another_is_named": {"strain_%": [-1.0, 0.0, 1.0], "stress_GPa": [-3.15, 0.0, 3.02], "volume_change_per_unit_strain": 0.52, "band_gap_eV": [3.206, 3.225, 3.166], "rise_of_the_valence_top_beyond_its_mean_slope_meV": [39, 0, 36], "charge_+1": {"direction": ["[1 0 0]", null, "[1 1 0]"], "change_in_formation_energy_meV": [7, 0, 27], "the_same_at_the_conduction_band_meV": [-12, 0, -32], "mean_distance_from_Be_to_its_4_nearest_N_Å": [1.79, 1.792, 1.798], "mean_distance_from_Be_to_its_3_nearest_N_Å": [1.7, 1.705, 1.704]}}}, "run_times": ["HSE06 relaxation and search for lower states of the perfect supercell, in the DFT code (156 atoms): 30 s on one H200.", "HSE06 relaxation and search for lower states, in the DFT code (157 atoms): 36 s on one H100.", "HSE06 relaxations and searches for lower states under strain of the perfect supercell, in the DFT code, 3 runs (156 atoms): 46 to 88 s each on one H200.", "HSE06 relaxations and searches for lower states under strain of the perfect supercell, in the DFT code (156 atoms): 52 s on one H100.", "HSE06 relaxations and searches for lower states under strain, in the DFT code (157 atoms): 194 s on one H100.", "DD-r²SCAN relaxation and search for lower states of the perfect supercell, in the DFT code (156 atoms): 40 s on one H200.", "DD-r²SCAN relaxation and search for lower states, in the DFT code (157 atoms): 37 s on one H100.", "r²SCAN relaxation and search for lower states of the perfect supercell, in the DFT code (156 atoms): 181 s on 8 vCPUs (AMD EPYC).", "r²SCAN relaxation and search for lower states, in the DFT code (157 atoms): 214 s on 8 vCPUs (AMD EPYC 9755)."]}